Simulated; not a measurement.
{"formula": "Sc8PtIn3", "space_group": "P6_3mc", "property": "Bader charges", "method": {"name": "r²SCAN, with Bader's analysis of the density", "program": "our DFT code", "known_error": "In our tests on over 100 crystals, our DFT code's and VASP's mean charges of an element differed by 0.01 e in the median, and by about 0.3 e at most, in perchlorates, where our DFT code's match a calculation with all the electrons."}, "notes": ["Sites are numbered by element in the order of the structure's list, and are given only where an element's atoms differ by 0.05 e or more.", "A Bader charge is not an oxidation state: in a salt it's usually smaller, and in an alloy it also counts how the atoms share the space.", "Our own script averages the atoms' charges, and gives any maximum of the density on a bond between two like atoms of a non-metal or metalloid to those atoms.", "Electrons between the atoms, as in an electride, count as an atom's unless the density has a maximum there.", "The values leave out spin–orbit coupling."], "caution": "The crystal's structure or ground state is in some doubt; see the notes after the results.", "structure": {"cell": {"a": 9.841, "c": 6.432}, "sites": [["Sc", "2a", 0, 0, 0], ["Sc", "2b", "1/3", "2/3", 0.1224], ["Sc", "6c", 0.1746, 0.8254, 0.7682], ["Sc", "6c", 0.4746, 0.5254, 0.4903], ["Pt", "2b", "1/3", "2/3", 0.7152], ["In", "6c", 0.1642, 0.8358, 0.245]], "relaxed_in": "r²SCAN", "starting_structure": "a guess, made by putting other elements into another crystal's structure, and relaxing or resizing it with learned potentials"}, "values": {"mean_charges_e": {"Sc": 1.35, "Pt": -3.46, "In": -2.44}, "charges_of_unlike_sites_e": {"Sc1": 1.29, "Sc2": 1.4, "Sc3": 1.36, "Sc4": 1.34}, "mean_basin_volumes_Å3": {"Sc": 13.7, "Pt": 39.7, "In": 40.1}}, "ground_state": {"method": "r²SCAN", "program": "our DFT code", "energy_above_hull_meV_per_atom": 0, "magnetic_order": "antiferromagnetic", "kind_of_order_is_decided_in_this_method": false}, "notes_on_the_results": {"notes": ["The remaining notes are on the crystal's structure and ground state.", "The magnetic order is undecided, since the lowest states are too close to rank with confidence. DFT often gives a metal weak moments that the real one lacks, so this one's may not be real."]}, "run_times": {"this_property": ["Our DFT code, r²SCAN single point with Bader charges (48 atoms, 144 k-points, spin-polarised): 46 min on 16 vCPUs (Intel Xeon)."]}}